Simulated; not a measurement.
{"material": "Fm-3m K₂Se(111) on R-3m GaGeTe(0001)", "family": "junctions of semiconductors and insulators", "design": {"substrate": "GaGeTe", "film": "K2Se", "fit": 1}, "method": "One abrupt interface between two stoichiometric slabs in vacuum, at 0 K, with the film strained to the substrate. Each crystal was relaxed beforehand in r²SCAN+rVV10 in VASP. The learned potential PET-MAD ranked its faces and endings, and with D3 chose the arrangement, and but for a ferromagnet set the film's thinning and inner displacements and each slab's far face, which DFT holds as they are. r²SCAN+rVV10 in our DFT code (PAW, 480 eV, dipole correction) relaxed up to 6 Å on each side of the interface, and the same atoms of each slab alone, for up to three pairs of endings. The values are those of the pair with the highest work of separation less what its two cuts cost in the potential. Band edges are those of the unstrained bulk crystals in HSE06, plus any spin–orbit shift from r²SCAN in VASP, lined up by the atoms' potentials in each slab's middle, and followed to the interface along any field there.", "check_against_measurements": {"summary": "The valence offsets were compared with published measurements on 103 pairs, whatever face was measured, and the conduction offsets on 40, many of them derived from measured gaps. They were 0.91 and 0.93 eV off (root mean square). Half of the valence offsets were within 0.38 eV, but 19 missed by over 1 eV, and the worst by 3.9 eV. Sorted afterwards, those with a face that is said to be made neutral by a partly filled plane, or with a warning of a field, did no better than predicting no change, and those with a gap of over 6 eV were about 1.2 eV off. The work and the dipole are unchecked. About a fifth of the library was added after this comparison: most of its magnets, ordered alloys and semimetals, every crystal of over 24 atoms, and those with Pr, Nd or a noble gas.", "properties": {"valence offset": {"bar": "missed, with a mean error in a change of 0.92 eV, against a bar of 0.35 and 1.76 for predicting no change", "least_change_taken_as_resolved": "0.95 eV"}, "conduction offset": {"bar": "missed, with a mean error in a change of 0.70 eV, against a bar of 0.35 and 1.42 for predicting no change", "least_change_taken_as_resolved": "0.95 eV"}}}, "known_limit": "Our DFT code often warns that a k-mesh, which is shifted off Γ, lacks the crystal's symmetry. For 107 bulk crystals with that warning, the HSE06 gaps were within 0.1 eV of VASP's. Its effect on the slabs is untested.", "warnings": ["Spin–orbit coupling may close or invert GaGeTe's gap, which these edges don't allow for, so they may be out by a few tenths of an eV.", "Nothing tests whether the two crystals would react, or whether this interface could be grown. Other faces, endings or oxygen contents can give very different values."], "substrate": {"formula": "GaGeTe", "space_group": "R-3m", "lattice_lengths_A": [4.054, 4.054, 35.182], "face": "(0001)", "cells_in_the_ending": 1, "outer_planes_before_relaxing": "Te, Ga at 1.3 Å", "hse06_gap_eV": 0.8, "spin_orbit_coupling_included": true, "bare_ionisation_energy_eV": 4.62, "bare_electron_affinity_eV": 3.82}, "film": {"formula": "K2Se", "space_group": "Fm-3m", "lattice_lengths_A": [7.636, 7.636, 7.636], "face": "(111)", "cells_in_the_ending": 1, "outer_planes_before_relaxing": "K, Se at 1.1 Å, K at 2.2 Å", "hse06_gap_eV": 2.96, "spin_orbit_coupling_included": true, "bare_ionisation_energy_eV": 3.73, "bare_electron_affinity_eV": 0.77}, "fit": "4 cells of K₂Se(111) on 7 of GaGeTe(0001), with [1-10] along [41-50], in 99.6 Å² and 144 atoms; the film is strained by −0.7% and −0.7% in the plane and +0.8% along its normal", "values": {"valence_offset_eV": 0.19, "conduction_offset_eV": 2.34, "work_of_separation_J_per_m2": 0.18, "shortest_distance_across_A": 3.49, "interface_dipole_eV": -0.71, "alignment": "staggered (type II), with the lower conduction edge in GaGeTe and the higher valence edge in K₂Se"}, "standard_errors": {}, "definitions": {"valence_offset_eV": "The film's valence edge less the substrate's.", "conduction_offset_eV": "The film's conduction edge less the substrate's.", "work_of_separation_J_per_m2": "The energy to part the interface into two relaxed slabs, with the film still strained.", "shortest_distance_across_A": "The shortest distance between an atom of the substrate and one of the film.", "interface_dipole_eV": "How far joining raises the film's levels against the substrate's, from where a common vacuum level puts them."}, "search": ["the learned potential PET-MAD, with D3's dispersion, relaxed 32 placings, and has a work of separation of 0.28 J/m² for this one", "GaGeTe ends, before relaxing and in one cell of its face, in Te, Ga at 1.3 Å", "K₂Se ends, before relaxing and in one cell of its face, in K, Se at 1.1 Å, K at 2.2 Å"], "other_endings": [], "bonding": "shortest distance across 3.49 Å (K–Te, the film's atom first); contacts within 1.17 times their covalent radii and 0.7 Å of both atoms' shortest: K–Te 7.0 per nm² at 3.49–3.84 Å", "structure": {"cell_A": [[-2.027, 10.532, 0.0], [-8.108, -7.022, 0.0], [0.0, 0.0, 57.6]], "symbols": "Te Ga Ge Ge Ga Te Te Ga Ge Ge Ga Te Te Ga Ge Ge Ga Te Te Ga Ge Ge Ga Te Te Ga Ge Ge Ga Te Te Ga Ge Ge Ga Te Te Ga Ge Ge Ga Te Te Ga Ge Ge Ga Te Te Ga Ge Ge Ga Te Te Ga Ge Ge Ga Te Te Ga Ge Ge Ga Te Te Ga Ge Ge Ga Te Te Ga Ge Ge Ga Te Te Ga Ge Ge Ga Te K Se K K Se K K Se K K Se K K Se K K Se K K Se K K Se K K Se K K Se K K Se K K Se K K Se K K Se K K Se K K Se K K Se K K Se K K Se K K Se K", "substrate_atoms": 84, "positions_from_the_learned_potential_A": [[-6.07, -3.51, 7.23], [-4.05, -2.34, 8.49], [-4.05, -2.34, 10.91], [-6.08, -1.17, 11.72], [-6.08, -1.17, 14.15], [-4.05, -0.0, 15.41], [-6.08, -1.17, 18.97], [-8.11, 0.0, 20.23], [-4.05, -0.0, 22.66], [-4.05, -2.34, 23.46], [-4.04, -2.34, 25.88], [-6.09, -1.17, 27.11], [-8.1, 0.0, 7.23], [-6.07, 1.17, 8.49], [-6.08, 1.17, 10.91], [-8.11, 2.34, 11.72], [-8.11, 2.34, 14.15], [-6.08, 3.51, 15.41], [-8.11, 2.34, 18.97], [-10.13, 3.51, 20.23], [-6.08, 3.51, 22.66], [-6.08, 1.18, 23.46], [-6.09, 1.19, 25.89], [-8.11, 2.33, 27.19], [-4.05, 0.0, 7.23], [-2.02, 1.17, 8.49], [-2.03, 1.17, 10.91], [-4.05, 2.34, 11.72], [-4.05, 2.34, 14.15], [-2.03, 3.51, 15.41], [-4.05, 2.34, 18.97], [-6.08, 3.51, 20.23], [-2.03, 3.51, 22.66], [-2.02, 1.17, 23.47], [-2.03, 1.19, 25.89], [-4.07, 2.35, 27.17], [-6.07, 3.51, 7.23], [-4.05, 4.68, 8.49], [-4.05, 4.68, 10.91], [-6.08, 5.85, 11.72], [-6.08, 5.85, 14.15], [-4.05, 7.02, 15.41], [-6.08, 5.85, 18.97], [-6.08, -3.51, 20.23], [-4.05, 7.02, 22.66], [-4.05, 4.68, 23.46], [-4.05, 4.68, 25.88], [-6.07, 5.86, 27.16], [-10.13, 3.51, 7.23], [-8.1, 4.68, 8.49], [-8.11, 4.68, 10.91], [-8.11, -4.68, 11.72], [-8.11, -4.68, 14.15], [-6.08, -3.51, 15.41], [-8.11, -4.68, 18.97], [-2.03, 3.51, 20.23], [-6.08, -3.51, 22.66], [-8.11, 4.68, 23.47], [-8.1, 4.67, 25.9], [-8.1, -4.68, 27.18], [-2.02, 3.51, 7.23], [-8.1, -2.34, 8.49], [-8.11, -2.34, 10.91], [-2.03, 5.85, 11.72], [-2.03, 5.85, 14.15], [-8.11, -0.0, 15.41], [-2.03, 5.85, 18.97], [-4.05, 7.02, 20.23], [-8.11, -0.0, 22.66], [-8.11, -2.34, 23.46], [-8.12, -2.36, 25.88], [-2.04, 5.84, 27.17], [-4.05, 7.02, 7.23], [-2.02, 8.19, 8.49], [-2.03, 8.19, 10.91], [-2.03, -1.17, 11.72], [-2.03, -1.17, 14.15], [-0.0, -0.0, 15.41], [-2.03, -1.17, 18.97], [-4.05, 0.0, 20.23], [-0.0, -0.0, 22.66], [-2.03, 8.2, 23.47], [-2.04, 8.19, 25.9], [-2.04, -1.16, 27.18], [-2.97, 7.69, 50.37], [-2.97, -0.5, 49.27], [-3.97, -3.42, 48.12], [-2.97, -0.5, 45.94], [-3.98, -3.43, 44.82], [-2.97, 7.69, 43.7], [-3.98, -3.43, 41.5], [-2.97, 7.69, 40.38], [-2.97, -0.5, 39.26], [-2.97, 7.69, 37.06], [-2.97, -0.5, 35.94], [-3.98, -3.43, 34.78], [-2.94, -0.51, 32.56], [-3.97, -3.44, 31.54], [-2.97, 7.68, 30.3], [-1.96, 2.43, 50.37], [-3.98, 4.77, 49.27], [-4.99, 1.85, 48.12], [-3.98, 4.76, 45.94], [-4.99, 1.84, 44.82], [-1.95, 2.42, 43.7], [-4.99, 1.84, 41.5], [-1.95, 2.42, 40.38], [-3.98, 4.76, 39.26], [-1.95, 2.42, 37.06], [-3.98, 4.76, 35.94], [-5.0, 1.84, 34.78], [-3.99, 4.76, 32.58], [-5.02, 1.84, 31.54], [-1.99, 2.43, 30.29], [-7.02, 4.18, 50.37], [-7.02, -4.01, 49.27], [-8.03, -6.93, 48.12], [-7.02, -4.02, 45.94], [-8.03, -6.94, 44.82], [-7.02, 4.18, 43.7], [-8.03, -6.94, 41.5], [-7.02, 4.18, 40.38], [-7.02, -4.01, 39.26], [-7.02, 4.18, 37.06], [-7.02, -4.01, 35.94], [-8.04, -6.93, 34.78], [-7.04, -4.05, 32.57], [-8.05, -6.94, 31.5], [-7.02, 4.17, 30.29], [-6.01, -1.08, 50.37], [-8.03, 1.26, 49.27], [-9.04, -1.67, 48.12], [-8.03, 1.25, 45.94], [-9.05, -1.67, 44.82], [-6.01, -1.09, 43.7], [-9.05, -1.68, 41.5], [-6.01, -1.09, 40.38], [-8.03, 1.25, 39.26], [-6.01, -1.09, 37.06], [-8.03, 1.25, 35.94], [-9.05, -1.68, 34.78], [-8.07, 1.27, 32.56], [-9.06, -1.69, 31.54], [-6.02, -1.1, 30.57]], "relaxed_positions_A": [[-6.07, -3.51, 7.23], [-4.05, -2.34, 8.49], [-4.05, -2.34, 10.91], [-6.08, -1.17, 11.72], [-6.08, -1.17, 14.15], [-4.05, 0.0, 15.41], [-6.08, -1.17, 18.97], [-8.11, 0.0, 20.23], [-4.05, 0.0, 22.66], [-4.05, -2.35, 23.45], [-4.03, -2.35, 25.87], [-6.08, -1.17, 27.07], [-8.1, 0.0, 7.23], [-6.07, 1.17, 8.49], [-6.08, 1.17, 10.91], [-8.11, 2.34, 11.72], [-8.11, 2.34, 14.15], [-6.08, 3.51, 15.41], [-8.11, 2.34, 18.97], [-10.13, 3.51, 20.23], [-6.08, 3.51, 22.66], [-6.08, 1.17, 23.45], [-6.08, 1.19, 25.88], [-8.11, 2.33, 27.16], [-4.05, 0.0, 7.23], [-2.02, 1.17, 8.49], [-2.03, 1.17, 10.91], [-4.05, 2.34, 11.72], [-4.05, 2.34, 14.15], [-2.03, 3.51, 15.41], [-4.05, 2.34, 18.97], [-6.08, 3.51, 20.23], [-2.03, 3.51, 22.66], [-2.02, 1.17, 23.46], [-2.02, 1.19, 25.88], [-4.05, 2.35, 27.16], [-6.07, 3.51, 7.23], [-4.05, 4.68, 8.49], [-4.05, 4.68, 10.91], [-6.08, 5.85, 11.72], [-6.08, 5.85, 14.15], [-4.05, 7.02, 15.41], [-6.08, 5.85, 18.97], [-6.08, -3.51, 20.23], [-4.05, 7.02, 22.66], [-4.05, 4.68, 23.45], [-4.05, 4.68, 25.87], [-6.07, 5.85, 27.15], [-10.13, 3.51, 7.23], [-8.1, 4.68, 8.49], [-8.11, 4.68, 10.91], [-8.11, -4.68, 11.72], [-8.11, -4.68, 14.15], [-6.08, -3.51, 15.41], [-8.11, -4.68, 18.97], [-2.03, 3.51, 20.23], [-6.08, -3.51, 22.66], [-8.11, 4.68, 23.46], [-8.09, 4.67, 25.89], [-8.09, -4.68, 27.15], [-2.02, 3.51, 7.23], [-8.1, -2.34, 8.49], [-8.11, -2.34, 10.91], [-2.03, 5.85, 11.72], [-2.03, 5.85, 14.15], [-8.11, 0.0, 15.41], [-2.03, 5.85, 18.97], [-4.05, 7.02, 20.23], [-8.11, 0.0, 22.66], [-8.11, -2.34, 23.45], [-8.12, -2.36, 25.87], [-2.03, 5.84, 27.16], [-4.05, 7.02, 7.23], [-2.02, 8.19, 8.49], [-2.03, 8.19, 10.91], [-2.03, -1.17, 11.72], [-2.03, -1.17, 14.15], [0.0, 0.0, 15.41], [-2.03, -1.17, 18.97], [-4.05, 0.0, 20.23], [0.0, 0.0, 22.66], [-2.02, 8.19, 23.46], [-2.03, 8.18, 25.89], [-2.03, -1.16, 27.16], [-2.97, 7.69, 50.34], [-2.97, -0.5, 49.24], [-3.98, -3.43, 48.09], [-2.97, -0.51, 45.91], [-3.99, -3.43, 44.79], [-2.97, 7.68, 43.67], [-3.99, -3.44, 41.47], [-2.97, 7.68, 40.35], [-2.97, -0.51, 39.23], [-2.97, 7.68, 37.03], [-2.97, -0.51, 35.91], [-3.98, -3.44, 34.79], [-2.95, -0.51, 32.59], [-3.97, -3.45, 31.47], [-2.97, 7.67, 30.35], [-1.96, 2.42, 50.34], [-3.98, 4.76, 49.24], [-4.99, 1.84, 48.09], [-3.99, 4.76, 45.91], [-5.0, 1.83, 44.79], [-1.96, 2.42, 43.67], [-5.0, 1.83, 41.47], [-1.96, 2.42, 40.35], [-3.98, 4.76, 39.23], [-1.96, 2.42, 37.03], [-3.99, 4.76, 35.91], [-5.0, 1.83, 34.79], [-3.99, 4.76, 32.61], [-5.0, 1.84, 31.48], [-1.98, 2.42, 30.35], [-7.03, 4.18, 50.34], [-7.02, -4.01, 49.24], [-8.03, -6.94, 48.09], [-7.03, -4.02, 45.91], [-8.04, -6.94, 44.79], [-7.02, 4.17, 43.67], [-8.04, -6.95, 41.47], [-7.03, 4.17, 40.35], [-7.02, -4.02, 39.23], [-7.03, 4.17, 37.03], [-7.03, -4.02, 35.91], [-8.04, -6.94, 34.78], [-7.03, -4.04, 32.59], [-8.05, -6.95, 31.42], [-7.03, 4.17, 30.35], [-6.01, -1.09, 50.34], [-8.04, 1.25, 49.24], [-9.05, -1.67, 48.09], [-8.04, 1.25, 45.91], [-9.05, -1.68, 44.79], [-6.01, -1.09, 43.67], [-9.05, -1.68, 41.47], [-6.01, -1.09, 40.35], [-8.04, 1.25, 39.23], [-6.01, -1.09, 37.03], [-8.04, 1.25, 35.91], [-9.05, -1.68, 34.79], [-8.06, 1.26, 32.59], [-9.07, -1.69, 31.47], [-6.01, -1.1, 30.57]], "largest_force_eV_per_A": 0.015}, "run_times": ["structure search with the learned potential PET-MAD and D3 (144 atoms): 168 s on 16 vCPUs (AMD EPYC).", "r²SCAN+rVV10 potentials and edges of a bulk crystal in our DFT code, 2 runs (3 to 6 atoms): 5 s each on 16 vCPUs (AMD EPYC).", "HSE06 band edges of a bulk crystal in our DFT code, 2 runs (3 to 6 atoms): 11 to 15 s each on 16 vCPUs (AMD EPYC).", "r²SCAN+rVV10 relaxation of a slab in our DFT code, 3 runs (60 to 144 atoms): 57 to 894 s each on 16 vCPUs (AMD EPYC).", "r²SCAN+rVV10 single point of a slab in our DFT code, 3 runs (60 to 144 atoms): 26 to 303 s each on 16 vCPUs (AMD EPYC)."]}